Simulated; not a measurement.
{"film": "amorphous In–Zn oxide (In:Zn = 5:1)", "defect": "an oxygen vacancy", "series": "Oxygen vacancies in amorphous In–Zn oxide (In:Zn = 5:1), from site to site", "method": "Plane-wave PAW DFT in our DFT code, at the one k-point (¼, ¼, ¼) and at the film's own fixed lattice. r²SCAN found the structures, with the middle of a smooth cutoff at 330 eV in the searches and then at 540 eV. HSE06, DD-PBE0 and HISS are single points at those structures, at 510 eV. DD-PBE0 has 1/ε∞ = 0.244 of exact exchange, by the film's calculated ε∞, and HISS is a double range-separated hybrid. An even number of electrons was relaxed without spin, and then tested for a lower magnetic state in r²SCAN, but in the hybrids only at saddles with a narrow gap. \"HSE06, relaxed\" is no single point, but has each structure converged again in HSE06. At each charge DFT relaxed starting structures about the site, and for a full shell that stayed there a learned potential proposed more. The lowest form at the site was taken, which needn't be the lowest in the cell. Where hops were searched, it then settled, step by step, into any lower minimum that it reaches with its electrons kept, either over less than 0.2 eV or, if that minimum is no hop away, by a way no higher than its lowest hop. Values are for the settled form unless they say otherwise. A vacancy lies at that O site of the perfect film which is left over when all O are matched to those by the least movement, so it can move while trapped electrons stay on some of the same metals. An ionised one often settles at another site, and its main level then includes that move. Annealing, which wasn't done, would let an ionised one find lower sites and the glass close up further about it, and so raise its levels. A hop moves an O or H by over 1.5 Å to another site, or changes what an H is bonded to. It keeps any trapped electrons at every minimum and saddle on its way, and in r²SCAN has a barrier back of at least 0.15 eV. Its barrier is r²SCAN's highest saddle over the start, with no zero-point energy or correction for images. Where it has several, those within 0.1 eV of that one were tested too, and some lower ones, as where its prefactor is large. Its rate adds the waiting time over any of them that lengthens the wait by a quarter or more in some method. An untested one may still be the slowest. A rate is along that one way, and counts no time in any minimum but the start. A hop's end may fall further. A single hop may be undone, so these aren't the activation energies of diffusion. Climbing-image nudged elastic bands (NEBs) ran towards the likeliest neighbouring minima. A saddle was sought at each hump, and any that converged was relaxed down both sides, until saddles, or NEBs with no hump, joined the two ends, or a few rounds had run. The lowest hops found are given, with each sort of end in turn. Rates are from harmonic transition-state theory with quantum modes and no thermal expansion, times Skodje and Truhlar's tunnelling factor for a parabolic barrier. A prefactor is one saddle's rate divided by exp(−barrier/kT), so it includes the zero-point energy, which the barrier leaves out. Every method's rate has r²SCAN's prefactor, in which any other mode within 15 cm⁻¹ of zero counts as 15. The modes are the whole cell's, at the lower cutoff. Structures and charges are r²SCAN's. In, Ga and Zn count as bonded to O within 2.65, 2.35 and 2.5 Å, and to H within 2.45, 2.2 and 2.25. A bond to O is broken or made if it passes that by 0.15 Å on both sides. Coordinates are in Å from the O, the vacant site, the H or the middle of two H.", "film's_making": "The film is modelled by 7 cubic, periodic and stoichiometric cells of 174 atoms, with no surface and no hydrogen of their own. A learned potential cooled each from a melt, at 30 K/ps from 1,900 to 700 K, at no pressure. Most compositions were cooled more slowly, but those like this one then tend to crystallise. 1 more of this film's cells was dropped for beginning to crystallise. r²SCAN relaxed the cells to zero pressure, though a cube keeps a shear stress of about 1 GPa, and aged them: it put a vacancy (neutral, and +2) or a proton at each O, or a hydride beside each metal atom, relaxed, undid that and relaxed again, and kept any form that was over 0.04 eV lower with no O–O or metal–metal bond. A wider search can still find lower ones. A sputtered or ALD film isn't made so, and its structure may differ.", "known_errors": "At 34 sites r²SCAN's search was repeated with twice the effort and another seed. Of their 50 lowest barriers, 37 stayed within 0.05 eV. The rest moved by a median of 24%, and three several-fold, mostly as the defect began in another form. At the full cutoff and with opposite finite differences, 12 hops' r²SCAN prefactors moved by 0.08 of a decade (root mean square; 20%), but the harmonic approximation itself wasn't tested. Converged again in cells eight times as large, in r²SCAN at the lower cutoff, 61 barriers moved by 0.10 eV (root mean square; 12% of their mean), and most where the defect rearranges the film widely. Nine more had saddles whose filled level lay over r²SCAN's conduction edge or within 0.3 eV of it, and at least four of those ionised. Even with their electrons kept at the defect, the nine fell by 25% on average (17% in HSE06 at those structures), and two by over 75%. At the same structures, 31 r²SCAN barriers differed in VASP by 0.05 eV (root mean square; 6%). Against the RPA at the same structures, 36 barriers of defects with H were on average 12% lower in r²SCAN, and 7 to 8% in HSE06 and DD-PBE0, while HISS's scattered by 12%. For 24 of bare vacancies, the root mean square difference was 5% in HSE06 and DD-PBE0, 10% in r²SCAN and 14% in HISS. ", "lab_check": "We found no measured barrier or rate that is known to be this defect's, so these values are unchecked. Models of films' anneals and transistors' drift that were built on like calculations have missed their tests against measurements.", "cell": {"atoms": "In60 Zn12 O102", "side_Å": 13.31, "film's_density_g/cm³": 6.63}, "site": "cell 2, site 81 (In4), an O that was chosen at random, apart from its cell's others, but its defect then led to a lower form of the cell, in which it needn't be a typical one", "charges": [{"charge": "+2", "start": {"vacant_O_site_in_the_perfect_film": {"its_metals_(and_how_many_O_each_has)": "In at 2.09 Å (5 O), In at 2.16 Å (6 O), In at 2.19 Å (5 O), In at 2.23 Å (6 O)", "Bader_charge_e": -1.29, "electron's_potential_energy_over_the_mean_at_O_eV": -0.38}}, "search": "11 relaxations at neighbouring places, 19 NEBs and 20 saddles", "hops": [{"hop": "the vacancy moves", "saddles_on_the_way": 2, "film's_change": {"furthest_move": "O by 1.54 Å", "move_over_0.5_Å": "7 O and 6 In", "bonds_broken": "8 In–O", "bonds_made": "11 In–O"}, "saddle": {"its_unstable_mode_moves_most": "O", "moving_O's_metals": "In at 2.14 Å (6 O), In at 2.18 Å (6 O), In at 2.61 Å (6 O)", "atoms_within_3.5_Å_of_the_moving_O_xyz": "O 0.00 0.00 0.00; In 0.89 -0.88 -1.74; In -1.50 -0.74 1.40; In 1.02 1.68 1.72; In -1.71 2.06 -0.54; O -0.42 0.53 2.83; O -0.35 2.94 0.75; In 2.95 -0.65 0.66; O -2.59 1.18 1.36; O 1.93 -2.51 -0.27; O -2.71 -1.66 -0.31; O -0.96 -1.93 -2.39; O 2.81 1.61 0.73; O -0.26 -2.14 2.53; O -1.52 1.37 -2.65; In -2.56 -0.41 -2.19", "imaginary_wavenumber_cm⁻¹": 83}, "end": {"metals_about_the_emptied_site": "In3"}, "end_over_the_start_eV": {"r²SCAN": 0.56, "HSE06": 0.4, "DD-PBE0": 0.42, "HISS": 0.21, "HSE06, relaxed": 0.47}, "barrier_eV": {"r²SCAN": 0.81, "HSE06": 0.72, "DD-PBE0": 0.73, "HISS": 0.58, "HSE06, relaxed": 0.78}, "barrier's_range_across_methods": {"eV": 0.23, "percent_of_their_mean": 31}, "zero-point_change_eV": 0.04, "other_saddles_that_slow_it": [{"over_r²SCAN's_highest_eV": {"r²SCAN": -0.03, "HSE06": -0.02, "DD-PBE0": -0.01, "HISS": 0.02}, "imaginary_wavenumber_cm⁻¹": 70, "zero-point_change_eV": 0.05, "prefactor_THz": {"100 °C": 0.0098, "250 °C": 0.012, "400 °C": 0.013}}], "rates": {"100 °C": {"prefactor_THz": 0.068, "log10_of_the_rate_per_second": {"r²SCAN": -0.7, "HSE06": 0.4, "DD-PBE0": 0.2, "HISS": 1.9, "HSE06, relaxed": -0.3}, "range_in_decades": 2.6}, "250 °C": {"prefactor_THz": 0.085, "log10_of_the_rate_per_second": {"r²SCAN": 2.4, "HSE06": 3.2, "DD-PBE0": 3.1, "HISS": 4.3, "HSE06, relaxed": 2.7}, "range_in_decades": 1.8}, "400 °C": {"prefactor_THz": 0.093, "log10_of_the_rate_per_second": {"r²SCAN": 4.2, "HSE06": 4.8, "DD-PBE0": 4.7, "HISS": 5.6, "HSE06, relaxed": 4.4}, "range_in_decades": 1.4}}, "notes": ["Its rates count the other saddle given too, while the barrier and the prefactor beside them are those of r²SCAN's highest alone. A height over it is from single points at both saddles, as the search left them, with spin tested only at a narrow gap. Relaxed HSE06 takes HSE06's."]}, {"hop": "the vacancy moves", "saddles_on_the_way": 3, "at_the_highest": "a rearrangement on the way", "film's_change": {"furthest_move": "O by 1.65 Å", "move_over_0.5_Å": "6 O", "bonds_broken": "4 In–O and 1 Zn–O", "bonds_made": "7 In–O"}, "saddle": {"its_unstable_mode_moves_most": "O", "moving_O's_metals": "In at 2.06 Å (5 O), In at 2.08 Å (5 O), In at 2.25 Å (5 O)", "atoms_within_3.5_Å_of_the_moving_O_xyz": "O 0.00 0.00 0.00; In -1.09 -0.54 1.65; In -0.29 -1.38 -1.53; In 0.76 1.98 0.74; O 0.22 1.00 2.51; O 0.65 2.55 -1.25; O -0.46 0.31 -2.86; In -1.41 1.96 -1.77; O -2.65 -1.46 0.34; O 0.14 -3.33 -0.67", "imaginary_wavenumber_cm⁻¹": 54}, "end": {"metals_about_the_emptied_site": "In4"}, "end_over_the_start_eV": {"r²SCAN": -0.66, "HSE06": -0.83, "DD-PBE0": -0.83, "HISS": -1.1, "HSE06, relaxed": -0.77}, "barrier_eV": {"r²SCAN": 0.82, "HSE06": 0.71, "DD-PBE0": 0.72, "HISS": 0.56, "HSE06, relaxed": 0.76}, "barrier's_range_across_methods": {"eV": 0.26, "percent_of_their_mean": 36}, "zero-point_change_eV": 0.05, "other_saddles_that_slow_it": [{"over_r²SCAN's_highest_eV": {"r²SCAN": -0.01, "HSE06": 0.01, "DD-PBE0": 0.01, "HISS": 0.02}, "imaginary_wavenumber_cm⁻¹": 83, "zero-point_change_eV": 0.04, "prefactor_THz": {"100 °C": 0.068, "250 °C": 0.085, "400 °C": 0.093}}], "rates": {"100 °C": {"prefactor_THz": 0.027, "log10_of_the_rate_per_second": {"r²SCAN": -0.8, "HSE06": 0.6, "DD-PBE0": 0.5, "HISS": 2.6, "HSE06, relaxed": -0.1}, "range_in_decades": 3.4}, "250 °C": {"prefactor_THz": 0.034, "log10_of_the_rate_per_second": {"r²SCAN": 2.5, "HSE06": 3.5, "DD-PBE0": 3.4, "HISS": 4.9, "HSE06, relaxed": 3.0}, "range_in_decades": 2.4}, "400 °C": {"prefactor_THz": 0.037, "log10_of_the_rate_per_second": {"r²SCAN": 4.3, "HSE06": 5.1, "DD-PBE0": 5.0, "HISS": 6.2, "HSE06, relaxed": 4.7}, "range_in_decades": 1.9}}, "notes": ["Its rates count the other saddle given too, while the barrier and the prefactor beside them are those of r²SCAN's highest alone. A height over it is from single points at both saddles, as the search left them, with spin tested only at a narrow gap. Relaxed HSE06 takes HSE06's."]}, {"hop": "the vacancy moves", "saddles_on_the_way": 4, "film's_change": {"furthest_move": "O by 2.54 Å", "move_over_0.5_Å": "9 O and 3 In", "bonds_broken": "6 In–O and 1 Zn–O", "bonds_made": "11 In–O and 1 Zn–O"}, "saddle": {"its_unstable_mode_moves_most": "O", "moving_O's_metals": "In at 2.02 Å (5 O), In at 2.03 Å (5 O)", "atoms_within_3.5_Å_of_the_moving_O_xyz": "O 0.00 0.00 0.00; In -1.65 -0.03 -1.18; In 0.61 0.44 1.88; O 0.42 2.52 1.38; O -0.62 -1.79 -2.22; Zn 0.57 1.72 -2.34; O 2.63 0.25 1.65; O 0.55 -3.01 0.79; O -1.27 1.32 -2.70; In 2.92 1.44 0.06; O -3.18 0.80 0.15; O 0.11 -1.19 3.08; In -1.08 -2.60 2.05", "imaginary_wavenumber_cm⁻¹": 98}, "end": {"metals_about_the_emptied_site": "In3Zn"}, "end_over_the_start_eV": {"r²SCAN": 0.46, "HSE06": 0.47, "DD-PBE0": 0.47, "HISS": 0.4}, "barrier_eV": {"r²SCAN": 1.16, "HSE06": 1.12, "DD-PBE0": 1.12, "HISS": 1.06, "HSE06, relaxed": 1.17}, "barrier's_range_across_methods": {"eV": 0.11, "percent_of_their_mean": 10}, "zero-point_change_eV": 0.03, "rates": {"100 °C": {"prefactor_THz": 0.081, "log10_of_the_rate_per_second": {"r²SCAN": -4.7, "HSE06": -4.2, "DD-PBE0": -4.3, "HISS": -3.4, "HSE06, relaxed": -4.9}, "range_in_decades": 1.5}, "250 °C": {"prefactor_THz": 0.093, "log10_of_the_rate_per_second": {"r²SCAN": -0.2, "HSE06": 0.2, "DD-PBE0": 0.1, "HISS": 0.8, "HSE06, relaxed": -0.3}, "range_in_decades": 1.1}, "400 °C": {"prefactor_THz": 0.099, "log10_of_the_rate_per_second": {"r²SCAN": 2.3, "HSE06": 2.6, "DD-PBE0": 2.6, "HISS": 3.1, "HSE06, relaxed": 2.2}, "range_in_decades": 0.8}}, "notes": ["At the end, relaxing in HSE06 led to another structure, with a move of 0.6 Å, so that has no value."]}]}, {"charge": "0", "start": {"vacant_O_site_in_the_perfect_film": {"its_metals_(and_how_many_O_each_has)": "In at 2.09 Å (5 O), In at 2.16 Å (6 O), In at 2.19 Å (5 O), In at 2.23 Å (6 O)", "Bader_charge_e": -1.29, "electron's_potential_energy_over_the_mean_at_O_eV": -0.38}, "trapped_electrons": {"of_the_highest_filled_level": "In with 4 O has 14% (and gains 0.50 e), In with 5 O has 13% (and gains 0.41 e)", "closest_of_those_metals": "In–In at 2.98 Å, against 3.29 in the perfect film"}}, "search": "12 relaxations at neighbouring places, 9 NEBs and 13 saddles", "ionising": "It can give electrons to the conduction band. In r²SCAN the lowest such way found has its top 0.04 eV over the start. That is only an upper bound, and has no rate, since the band lies well over its true edge at this k-point.", "hops": "None with a converged saddle and its electrons trapped all the way was found within about 3.5 eV, which doesn't show that there is none."}], "note_on_the_runs": "A run of rough relaxations has up to four, with the time of all and the steps of the longest.", "run_times": ["rough r²SCAN relaxations of a search, in our DFT code, 6 runs (173 atoms): 179 to 348 s each on 8 vCPUs (AMD EPYC).", "rough r²SCAN bands, with their saddles and descents, in our DFT code, 39 runs (173 atoms): 165 to 2,511 s each on 8 vCPUs (AMD EPYC, Intel Xeon).", "rough r²SCAN relaxations of a search, in our DFT code, 12 runs (173 atoms): 236 to 1,132 s each on 4 vCPUs (AMD EPYC, Intel Xeon).", "rough r²SCAN bands, with their saddles and descents, in our DFT code, 24 runs (173 atoms): 204 to 6,628 s each on 4 vCPUs (AMD EPYC, Intel Xeon).", "rough r²SCAN bands, with their saddles and descents, in our DFT code, 28 runs (173 atoms): 19 to 83 s each on one H100.", "r²SCAN saddle search and single point, in our DFT code, 4 runs (173 atoms): 230 to 827 s each on 8 vCPUs (AMD EPYC, Intel Xeon).", "single points in HSE06, DD-PBE0, HISS, with the search for lower states, in our DFT code, 6 runs (173 atoms): 47 to 61 s each on one H100.", "HSE06 saddle search and single point, in our DFT code, 3 runs (173 atoms): 32 to 38 s each on one H100.", "r²SCAN relaxation and single point, in our DFT code, 3 runs (173 atoms): 176 to 191 s each on 8 vCPUs (AMD EPYC).", "HSE06 relaxation and single point, in our DFT code, 3 runs (173 atoms): 23 to 32 s each on one H100.", "the whole cell's rough r²SCAN force constants, by finite differences, in our DFT code, 6 runs (173 atoms): 184 to 236 s each on one H100.", "single points in r²SCAN, HSE06, DD-PBE0, HISS, with the search for lower states, in our DFT code, 4 runs (173 atoms): 41 to 66 s each on one H100."]}